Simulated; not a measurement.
{"title": "Ordered monolayers of R–SO₃H (R = phenyl) on bare Al(111)", "method": "Plane-wave PAW DFT in VASP 6.6.1, at 0 K with no vibrations. rev-vdW-DF2 relaxed the structures, and r²SCAN+rVV10, optB88-vdW and BEEF-vdW are single points on those. The three vdW-DFs use VASP's recommended PAW datasets at 500 eV, and r²SCAN+rVV10 harder ones at 600 eV. The single points have real-space projectors, a dipole correction and on a metal a finer mesh of k-points than the relaxations. Smearing is Gaussian, of 0.15 eV on a metal and otherwise 0.03, and energies are extrapolated to none. At each density, rigid molecules with extended chains were packed from random starts, the learned potential PET-MAD-S with D3 relaxed and varied the best of those, and DFT relaxed the lowest few. The free molecule is the lowest of up to four conformers, with its chain extended.", "known_errors": "This kind of calculation missed our marks against measured monolayers, each of which was compared at its measured density, or else at the one with the lowest energy per molecule. For 33 layers the change of work function was off by 0.5 to 0.6 eV (69 to 87%, by the functional), mostly too negative, which is about as poor as guessing one value. Only 8 of those were measured from a clean face, and there rev-vdW-DF2 was off by 0.4 eV (56%). The tilts of 22 were off by 23° (109%), mostly too large. The thicknesses of 13 were off by 18%, and the densities of 18 by 19%, both mostly too small. The energies are unchecked. A second, harder search of 55 random layers found a packing over 0.1 eV lower for 3 of them, by up to 0.3 eV (16%). It moved their changes of work function, which depend strongly on the packing, by about 0.14 eV (12%) on average, and by up to 1.6 eV. Finer k-points moved 16 layers' energies by at most 0.02 eV (0.3% on average). The layer is a perfect crystal with at most three molecules in its cell, on a flat face. So small a cell can space the heads unevenly, which overstates a layer's crowding. A real layer has disordered chains, domains and pinholes, and may rebuild the face, as thiolates do on Cu, Ag and Au by binding adatoms. The search started from the stated form of the head, with acidic protons free to move, so another form may be lower. No barrier to forming the layer, or to its falling apart, was calculated. The energies leave out the entropy that a gas loses on binding, and any solvent, so they don't by themselves say which density forms. ", "face": {"name": "bare Al(111)", "made": "The slab was cut from the bulk crystal, with 4 atomic layers. The lowest 2 are held at the bulk's places. It keeps the lattice constants of r²SCAN+rVV10, and was relaxed again in each layer's own cell.", "known_error": "This slab is thin: in single points with six more planes, three layers bound 0.05 to 0.14 eV (3 to 4%) more weakly, and their changes of work function were up to 0.1 eV (8%) more negative."}, "molecule": {"formula": "C₆H₆O₃S", "smiles": "OS(=O)(=O)c1ccccc1", "R": "phenyl"}, "equation": "R–SO₃H → RSO₃* + ½ H₂", "notation": "* marks what is on the face, and a negative energy is downhill from the clean face and the gas. A tilt is from the face's normal, and the thickness runs from the clean face's highest atom to each molecule's highest, both other than H, and is averaged over the cell's molecules. The change of work function is that of the vacuum level over the face, against that under the slab.", "layers": [{"molecules_per_nm²": 4.84, "area_per_molecule_Å²": 20.7, "molecules_in_the_cell": 2, "k_points": "6×8", "energy_of_the_equation_per_molecule_eV": {"rev-vdW-DF2": -2.23, "r²SCAN+rVV10": -2.31, "optB88-vdW": -2.54, "BEEF-vdW": -1.85}, "energy_per_area_in_rev-vdW-DF2_eV_per_nm²": -10.8, "change_of_work_function_eV": {"rev-vdW-DF2": -2.0, "r²SCAN+rVV10": -2.16, "optB88-vdW": -1.96, "BEEF-vdW": -1.94}, "work_function_of_the_clean_slab_eV": {"rev-vdW-DF2": 4.24, "r²SCAN+rVV10": 4.16, "optB88-vdW": 4.21, "BEEF-vdW": 4.28}, "tilt_of_each_tail_degrees": [14, 14], "thickness_Å": 7.0, "each_molecule's_bonds_to_the_face_Å": ["O–Al 1.98, O–Al 2.00", "O–Al 1.97, O–Al 1.99"], "packings_relaxed_with_the_potential": 80, "DFT's_other_packings_above_it_eV_per_molecule": [0.04, 0.04]}, {"molecules_per_nm²": 4.15, "area_per_molecule_Å²": 24.1, "molecules_in_the_cell": 2, "k_points": "4×9", "energy_of_the_equation_per_molecule_eV": {"rev-vdW-DF2": -2.24, "r²SCAN+rVV10": -2.28, "optB88-vdW": -2.54, "BEEF-vdW": -1.97}, "energy_per_area_in_rev-vdW-DF2_eV_per_nm²": -9.3, "change_of_work_function_eV": {"rev-vdW-DF2": -1.73, "r²SCAN+rVV10": -1.85, "optB88-vdW": -1.69, "BEEF-vdW": -1.64}, "work_function_of_the_clean_slab_eV": {"rev-vdW-DF2": 4.23, "r²SCAN+rVV10": 4.15, "optB88-vdW": 4.21, "BEEF-vdW": 4.27}, "tilt_of_each_tail_degrees": [28, 17], "thickness_Å": 6.9, "each_molecule's_bonds_to_the_face_Å": ["O–Al 1.97, O–Al 1.97", "O–Al 1.96, O–Al 1.99"], "packings_relaxed_with_the_potential": 80, "DFT's_other_packings_above_it_eV_per_molecule": [0.08, 0.09]}, {"molecules_per_nm²": 3.63, "area_per_molecule_Å²": 27.6, "molecules_in_the_cell": 1, "k_points": "8×8", "energy_of_the_equation_per_molecule_eV": {"rev-vdW-DF2": -2.23, "r²SCAN+rVV10": -2.25, "optB88-vdW": -2.52, "BEEF-vdW": -2.04}, "energy_per_area_in_rev-vdW-DF2_eV_per_nm²": -8.1, "change_of_work_function_eV": {"rev-vdW-DF2": -1.5, "r²SCAN+rVV10": -1.58, "optB88-vdW": -1.46, "BEEF-vdW": -1.41}, "work_function_of_the_clean_slab_eV": {"rev-vdW-DF2": 4.25, "r²SCAN+rVV10": 4.17, "optB88-vdW": 4.23, "BEEF-vdW": 4.29}, "tilt_of_each_tail_degrees": [31], "thickness_Å": 6.7, "each_molecule's_bonds_to_the_face_Å": ["O–Al 1.94, O–Al 1.98"], "packings_relaxed_with_the_potential": 64, "DFT's_other_packings_above_it_eV_per_molecule": [0.0, 0.07]}], "between_the_densities": {"molecules_per_nm²_with_the_lowest_energy_per_molecule": {"rev-vdW-DF2": 4.15, "r²SCAN+rVV10": 4.84, "optB88-vdW": 4.84, "BEEF-vdW": 3.63}, "one_density_is_within_0.05_eV_of_the_lowest_in_every_method": false, "energy_of_each_added_molecule_eV": {"from 3.63 to 4.15 per nm²": {"rev-vdW-DF2": -2.3, "r²SCAN+rVV10": -2.5, "optB88-vdW": -2.7, "BEEF-vdW": -1.5}, "from 4.15 to 4.84 per nm²": {"rev-vdW-DF2": -2.2, "r²SCAN+rVV10": -2.5, "optB88-vdW": -2.5, "BEEF-vdW": -1.1}}, "note": "An added molecule's energy is a small difference between two layers, which magnifies their errors several times."}, "structure_of_one_layer": {"molecules_per_nm²": 4.15, "cell_Å": [[-9.871, -2.442, 0.0], [0.0, -4.885, 0.0], [0.0, 0.0, 30.0]], "atoms_Å": ["Al -2.82 -3.26 1.00 held", "Al -1.41 -4.07 3.30 held", "Al 0.01 0.01 5.61", "Al -8.43 -3.26 8.13", "Al 0.00 -3.26 1.00 held", "Al -8.46 -6.51 3.30 held", "Al -7.07 -2.47 5.59", "Al -5.62 -3.30 7.85", "Al -1.41 -0.81 1.00 held", "Al 0.00 -1.63 3.30 held", "Al -8.50 -4.87 5.64", "Al -7.04 -5.75 7.86", "Al -7.05 -5.70 1.00 held", "Al -5.64 -1.63 3.30 held", "Al -4.19 -2.42 5.62", "Al -2.82 -3.28 8.20", "Al -8.46 -3.26 1.00 held", "Al -7.05 -4.07 3.30 held", "Al -5.62 -4.91 5.58", "Al -4.26 -5.74 8.22", "Al -5.64 -3.26 1.00 held", "Al -4.23 -4.07 3.30 held", "Al -2.85 -4.87 5.65", "Al -1.41 -0.86 7.86", "Al -4.23 -5.70 1.00 held", "Al -2.82 -1.63 3.30 held", "Al -1.41 -2.48 5.61", "Al -0.01 -3.31 8.17", "O -2.03 -5.37 11.39", "S -3.23 -4.69 10.94", "O -2.94 -3.44 10.16", "O -4.18 -5.56 10.18", "C -4.12 -4.17 12.38", "C -5.18 -4.94 12.85", "C -5.75 -4.61 14.08", "C -5.26 -3.54 14.82", "C -4.20 -2.77 14.32", "C -3.63 -3.07 13.09", "H -5.55 -5.78 12.26", "H -6.59 -5.21 14.46", "H -5.70 -3.30 15.79", "H -3.84 -1.91 14.89", "H -2.84 -2.45 12.67", "O -9.78 -5.52 10.15", "S -8.65 -4.77 10.78", "O -7.43 -5.55 10.88", "O -8.45 -3.46 10.08", "C -9.17 -4.35 12.41", "C -10.09 -5.15 13.07", "C -10.40 -4.87 14.40", "C -9.78 -3.79 15.05", "C -8.85 -3.00 14.37", "C -8.54 -3.27 13.04", "H -10.56 -5.99 12.55", "H -11.12 -5.49 14.93", "H -10.02 -3.58 16.09", "H -8.38 -2.15 14.87", "H -7.83 -2.64 12.48"]}, "run_times": ["rev-vdW-DF2 relaxation of a molecule in VASP, with the learned potential PET-MAD-S choosing the steps (16 atoms): 421 s on 32 vCPUs (Intel Xeon).", "single points of a molecule in VASP, in rev-vdW-DF2, optB88-vdW, BEEF-vdW (16 atoms): 269 s on 32 vCPUs (AMD EPYC).", "single points of a molecule in VASP, in r²SCAN+rVV10 (16 atoms): 225 s on 32 vCPUs (AMD EPYC).", "rev-vdW-DF2 relaxation of a molecule in VASP, with the learned potential PET-MAD-S choosing the steps (2 atoms): 160 s on 8 vCPUs (AMD EPYC).", "single points of a molecule in VASP, in rev-vdW-DF2, optB88-vdW, BEEF-vdW (2 atoms): 206 s on 8 vCPUs (AMD EPYC).", "single points of a molecule in VASP, in r²SCAN+rVV10 (2 atoms): 183 s on 8 vCPUs (AMD EPYC).", "search over packings with the learned potential PET-MAD-S and D3, 2 runs (54 to 58 atoms): 173 to 190 s each on 32 vCPUs (AMD EPYC).", "rev-vdW-DF2 relaxation in VASP, with the learned potential PET-MAD-S choosing the steps, 6 runs (54 to 58 atoms): 1,133 to 2,770 s each on 32 vCPUs (AMD EPYC, Intel Xeon).", "rev-vdW-DF2 relaxation in VASP, with the learned potential PET-MAD-S choosing the steps, 12 runs (16 to 31 atoms): 341 to 3,434 s each on 16 vCPUs (AMD EPYC, Intel Xeon).", "single points in VASP, in rev-vdW-DF2, optB88-vdW, BEEF-vdW, 4 runs (54 to 58 atoms): 845 to 1,237 s each on 32 vCPUs (AMD EPYC, Intel Xeon).", "single points in VASP, in rev-vdW-DF2, optB88-vdW, BEEF-vdW, 8 runs (16 to 31 atoms): 315 to 980 s each on 16 vCPUs (AMD EPYC, Intel Xeon).", "single points in VASP, in r²SCAN+rVV10, 6 runs (16 to 58 atoms): 421 to 1,754 s each on 32 vCPUs (AMD EPYC, Intel Xeon).", "single points in VASP, in rev-vdW-DF2, with spin, 2 runs (54 to 58 atoms): 204 to 680 s each on 32 vCPUs (AMD EPYC).", "search over packings with the learned potential PET-MAD-S and D3 (31 atoms): 123 s on 16 vCPUs (Intel Xeon).", "single points in VASP, in rev-vdW-DF2, with spin (31 atoms): 394 s on 16 vCPUs (AMD EPYC)."]}